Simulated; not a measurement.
{"series": "Pairs of Mo on a site of In with a defect on a site of In in bixbyite In2O3, at the charge +3", "what_changes": "the partner", "about": "These values are gathered from the members' own records, and the series may have further members that aren't given here. A pair of members is compared in the methods that have both. The methods disagree on it if two put it in opposite orders, each by more than any stated margin, and it's otherwise too close to tell if one is within that margin. Signs are counted likewise. A percentage is null where the mean size is within the margin. Agreement between methods doesn't show that they're right.", "quantities": [{"quantity": "the relaxation volume with the Fermi level tied to the conduction band's edge, in Å³", "methods_and_checks": ["Plane-wave PAW DFT, from supercells' stresses, with each method on its own lattice. Against measurements, and as a share of their mean size, HSE06 missed the volumes of 12 dopants in Si, Ge, GaAs and diamond by 20% on average, the pressure shifts of 16 levels in Si, Ge, GaAs and InP by 19%, and the traceless dipoles of 6 defects in Si and diamond by 26%, with every clear sign right. Most of those levels' shifts are largely the band's own. No other host was checked, and so no oxide or nitride."], "members": [{"member": "Al on a site of In", "note": "This volume probably depends on the supercell.", "HSE06": 8.5, "DD-r²SCAN": 7.6, "r²SCAN": 6.6}, {"member": "Ga on a site of In", "note": "This volume probably depends on the supercell.", "HSE06": 12.1, "DD-r²SCAN": 11.0, "r²SCAN": 10.4}], "agreement": {"margin": 0.7, "all methods": {"on_each_member's_sign": {"agree": 2, "disagree": 0}, "on_each_pair's_order": {"agree": 1, "disagree": 0}}, "DD-r²SCAN against HSE06": {"on_each_member's_sign": {"agree": 2, "disagree": 0}, "on_each_pair's_order": {"agree": 1, "disagree": 0}, "mean_difference": -1.0, "mean_absolute_difference_as_percent_of_the_mean_size": 9.7, "mean_absolute_difference_in_changes_between_members_as_percent_of_their_mean_size": 5.6}, "r²SCAN against HSE06": {"on_each_member's_sign": {"agree": 2, "disagree": 0}, "on_each_pair's_order": {"agree": 1, "disagree": 0}, "mean_difference": -1.8, "mean_absolute_difference_as_percent_of_the_mean_size": 17.5, "mean_absolute_difference_in_changes_between_members_as_percent_of_their_mean_size": 5.6}}}]}